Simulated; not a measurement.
{"property": "binding of a point defect to a dislocation", "host": "W", "host_structure": "bcc", "dislocation": "⟨100⟩ edge dislocation", "burgers_vector": "⟨100⟩, 3.15 Å long", "line": "⟨011⟩", "glide_plane": "{011}", "defect": "Zn in place of W", "series": ["Substitutes for W, and its vacancy, at the ⟨100⟩ edge dislocation in W, by defect", "Zn in place of W at the dislocations of W, by dislocation", "Substitutional Zn at the ⟨100⟩ edge dislocation in bcc elements, by host"], "definition": "The defect's energy in the perfect crystal less that at its best place found at the core, each over the same cell without it, so that a positive value means attraction. The defect is defined by the atoms added and removed, and may take any shape.", "cell": "A periodic cell of 588 atoms, 8.9 Å long along the line, has two straight dislocations of opposite sign. Each lies 20 Å from the nearest other, and the cell was strained to cancel its mean normal stresses across the line, which leaves shear stresses of up to 0.7 GPa. One dislocation takes the defect.", "method": "Plane-wave PAW DFT in our DFT code, at 0 K, with no vibrations or spin–orbit coupling. Every run has a cutoff of 330 eV (the middle of its fade, and below the program's default for many elements), with our DFT code's larger frozen core for W, and Gaussian smearing of 0.25 eV. PBEsol relaxed the structures, at its own lattice. The values in r²SCAN and RPBE are single points on those, scaled to each one's own volume. Each supercell's energy follows our DFT code's search for lower electronic states, magnetic ones included. The reference is a perfect supercell of 252 atoms with the same length along the line. Forces are under 0.02 eV/Å, with the atoms over 11 Å across the line from the defect held, on a 1×1×2 k-mesh that is shifted by a quarter step. Half-shifted meshes of 2×2×7 and 3×3×7 in the two cells, run from the same moments with no new search, change PBEsol's binding by -0.02 eV, which is added to each method's value. They also decide between places within 0.08 eV.", "search": "At the core the learned potential PET-MAD made 47 relaxations, from unlike sites and from random leaps. DFT relaxed 4 structures: the lowest of those and some sites picked for their strain or bonding. The perfect crystal was searched likewise, with 1 in DFT.", "known_errors": "This kind of calculation narrowly missed its check against measurements. r²SCAN gave 9 of 13 bindings within a factor of 1.5 (median error 18%), while H in Al, N in Fe, O in Ta and Ag in Al were 36 to 70% too weak. Differences between like cases had 13 of 16 signs right, but a median error of 53%, where 50% was allowed. That covers only the hosts Al, Fe, Ni, Cu, Ag, Ta and W. In a test with embedded-atom potentials, this cell bound a vacancy 3% more strongly in W and 0% more strongly in Fe than a cell over twice as wide. In 5 DFT repeats, a line at least half as long again changed the binding by 0.015 eV (3%) on average. In 11 random cases, a search twice as wide and from another seed changed none by over 0.03 eV (3%). On nine bindings in Al, Cu, Mo and W, eight of them in smaller cells, r²SCAN in VASP differed by 0.012 eV (2%) on average, and by at most 0.035 eV (9%). On 27 in Al, Nb and Ta it differed by 0.029 eV (4%) on average, and most for Fe, whose moments differed too: by 0.12 eV (14%) in Ta, and by 0.23 eV in Nb, where our DFT code found no binding. In 58 tests of r²SCAN, PBEsol and RPBE on small cells, these settings gave forces within 0.5% of those at 600 eV with the default cores.", "binding_energy_eV": {"PBEsol": 1.7, "r²SCAN": 1.78, "RPBE": 1.54}, "agreement": "All find attraction. They span 0.24 eV, or 14% of their mean size.", "by_place": {"about": "PBEsol's binding at each unlike place that it relaxed, on the relaxations' mesh, plus the finer meshes' change of the best place's binding. So the other rows can be 0.1 eV off.", "columns": ["x from the core's middle (Å)", "y", "the clean site's volume (% over the crystal's)", "nearest atoms", "binding (eV)"], "rows": [[0.8, -1.4, -5.7, "11 W at 2.52–3.09 Å", 1.7], [-0.6, -1.2, 0.9, "11 W at 2.59–3.23 Å", 1.45], [0.8, 1.3, 24.5, "9 W at 2.62–3.19 Å", 0.75], [16.0, -0.6, -0.1, "14 W at 2.74–3.14 Å", -0.01, "between the dislocations"]]}, "structures_in_PBEsol": {"about": "Of the main states. Atoms are given in Å from the guest, with z along the line, and at the core y normal to {011}. The crystal's nearest neighbours are 2.73 Å apart. A Löwdin charge depends on its basis, and suits only a comparison of the two places.", "clean_core": {"atoms_unlike_the_crystal's_by_common_neighbour_analysis_in_4.46_ang_of_line": {"other": 10}}, "at_the_core": {"ang_from_the_core's_middle": 1.6, "side": "the extra half-plane's (compressed)", "clean_site's_Voronoi_volume_percent_over_the_crystal's": -5.7, "nearest_atoms": "11 W at 2.52–3.09 Å", "ang_off_its_site": 0.04, "host_atoms_that_moved_over_0.3_bonds": 0, "Lowdin_charge_e": 1.11, "moment_added_to_the_cell_muB": 0.0, "atoms": ["Zn 0.00 0.00 0.00", "W 0.58 2.45 0.00", "W -1.48 -2.10 0.00", "W -1.34 0.20 -2.22", "W -1.34 0.21 2.22", "W 1.34 0.15 2.24", "W 1.34 0.15 -2.24", "W 1.51 -2.13 0.00", "W -2.69 0.38 0.00", "W 2.73 0.29 0.00", "W 0.02 -2.16 -2.21", "W 0.02 -2.16 2.21", "W 2.31 2.54 2.23", "W 2.31 2.54 -2.23"]}, "in_the_perfect_crystal": {"nearest_atoms": "14 W at 2.75–3.12 Å", "ang_off_its_site": 0.0, "host_atoms_that_moved_over_0.3_bonds": 0, "Lowdin_charge_e": 1.11, "moment_added_to_the_cell_muB": 0.0, "atoms": ["Zn 0.00 0.00 0.00", "W 1.59 2.25 0.00", "W 1.59 -2.25 0.00", "W -1.59 2.25 0.00", "W -1.59 -2.25 0.00", "W 1.59 0.00 2.25", "W -1.59 0.00 -2.25", "W 1.59 0.00 -2.25", "W -1.59 0.00 2.25", "W 0.00 2.21 -2.21", "W 0.00 -2.21 2.21", "W 3.12 0.00 0.00", "W 0.00 2.21 2.21", "W 0.00 -2.21 -2.21", "W -3.12 0.00 0.00"]}}, "run_times": ["PBEsol relaxation of the host alone in the dipole's cell, with a search for lower electronic states, in our DFT code (588 atoms): 131 s on one H200.", "a search of a defect's sites and shapes, with the learned potential PET-MAD, 2 runs (252 to 588 atoms): 82 to 165 s each on 16 vCPUs (AMD EPYC).", "PBEsol relaxation of the defect in the dipole's cell, with a search for lower electronic states, in our DFT code, 3 runs (588 atoms): 132 to 153 s each on one H200.", "PBEsol relaxation of the defect in the dipole's cell, with a search for lower electronic states, in our DFT code (588 atoms): 113 s on one H100.", "PBEsol single point of the host alone in the dipole's cell, on a finer mesh, in our DFT code (588 atoms): 66 s on one H200.", "PBEsol single point of the defect in the dipole's cell, on a finer mesh, in our DFT code (588 atoms): 66 s on one H100.", "r²SCAN single point of the defect in the dipole's cell, with a search for lower electronic states, in our DFT code (588 atoms): 180 s on one H100.", "r²SCAN single point of the host alone in the dipole's cell, with a search for lower electronic states, in our DFT code (588 atoms): 182 s on one H200.", "RPBE single point of the defect in the dipole's cell, with a search for lower electronic states, in our DFT code (588 atoms): 107 s on one H200.", "RPBE single point of the host alone in the dipole's cell, with a search for lower electronic states, in our DFT code (588 atoms): 100 s on one H200.", "PBEsol relaxation of the host alone in the perfect supercell, with a search for lower electronic states, in our DFT code (252 atoms): 553 s on 16 vCPUs (AMD EPYC).", "PBEsol relaxation of the defect in the perfect supercell, with a search for lower electronic states, in our DFT code (252 atoms): 625 s on 16 vCPUs (AMD EPYC).", "PBEsol single point of the host alone in the perfect supercell, on a finer mesh, in our DFT code (252 atoms): 38 s on one H200.", "PBEsol single point of the defect in the perfect supercell, on a finer mesh, in our DFT code (252 atoms): 28 s on one H200.", "r²SCAN single point of the defect in the perfect supercell, with a search for lower electronic states, in our DFT code (252 atoms): 996 s on 16 vCPUs (AMD EPYC).", "r²SCAN single point of the host alone in the perfect supercell, with a search for lower electronic states, in our DFT code (252 atoms): 1,137 s on 16 vCPUs (AMD EPYC).", "RPBE single point of the defect in the perfect supercell, with a search for lower electronic states, in our DFT code (252 atoms): 579 s on 16 vCPUs (AMD EPYC).", "RPBE single point of the host alone in the perfect supercell, with a search for lower electronic states, in our DFT code (252 atoms): 642 s on 16 vCPUs (AMD EPYC)."]}